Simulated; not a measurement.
{"series": "Core-level shifts of the host's atoms around a guest on a site of Ge next to an interstitial F in SiGe, ordered as zinc blende (the real alloy is random)", "what_changes": "the guest and the charge, and with them at times the shape or the kind of site", "about": "These values are gathered from the members' own records, and the series may have further members that aren't given here. A pair of members is compared in the methods that have both. The methods disagree on it if two put it in opposite orders, each by more than any stated margin, and it's otherwise too close to tell if one is within that margin. Signs are counted likewise. A percentage is null where the mean size is within the margin. Agreement between methods doesn't show that they're right.", "quantities": [{"quantity": "the Si 2p shift of the defect's own Si, or else of the one whose bonds it changes most, or if our count of bonds finds none, of the one within 5.5 Å that has the largest initial-state shift, against its own site in the perfect crystal (or, if it's on none, the mean of the sites), in eV", "methods_and_checks": ["Each is a ΔSCF shift in VASP, with a whole core hole, on r²SCAN's structure in a cell of 216 sites, and is positive for a higher binding energy. A small v is a vacancy. This method missed its lab check: r²SCAN's shifts of hosts' atoms were a mean 56% off those measured for the same bonds at surfaces, at interfaces and in films, mostly too large at charged defects and too small at neutral ones, and its shifts of guests were 89% off. That of Si–H in silicon had the wrong sign, and no metal's line was checked. In our tests on a few gas molecules, the frozen core of this PAW file for Si made Si 2p shifts about 10% larger than all-electron ΔSCF's in PySCF with bonds to F or Cl, and about 20% with bonds to O. With one k-point, atoms that should be alike beside a deep defect in silicon can differ in their places and shifts, and the most shifted of them is the one given. This host's narrow gap probably gives it the same error."], "members": [{"member": "P_Ge–F_i(0)", "note": "The Si is on or near a site of its own, 1.8 Å from the nearest part of the defect, and has 1 F at 1.77 Å and 3 Ge at 2.41 Å.", "r²SCAN": 0.66, "HSE06": 0.68, "PBEsol": 0.59}, {"member": "Sn_Ge–F_i(+1)", "note": "The Si is on or near a site of its own, 1.7 Å from the nearest part of the defect, and has 1 F at 1.68 Å and 3 Ge at 2.37 Å.", "r²SCAN": 1.32, "HSE06": 1.34, "PBEsol": 1.17}, {"member": "Sn_Ge–F_i(-1)", "note": "The Si is on or near a site of its own, 1.8 Å from the nearest part of the defect, and has 1 F at 1.80 Å, 3 Ge at 2.40 Å and 1 Sn at 2.63 Å.", "HSE06": -0.01}]}]}